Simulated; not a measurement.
{"formula": "FeAt2", "space_group": "Ibam", "property": "orbital make-up of the electronic states", "method": {"name": "r²SCAN+rVV10, with Löwdin's projections of the states", "program": "our DFT code", "known_error": "In our tests on 61 crystals, our DFT code and VASP agreed within 0.05 eV on a centre and 1 point on a share nine times in ten, but another choice of orbitals often changes a share by 10 to 60% of itself, and typically moves a centre by 0.1 eV, or by 0.3 for an early metal's d and 0.7 for a metal's p."}, "notes": ["Our DFT code projects the states on free atoms' orbitals, made orthogonal by Löwdin's method, and our own script averages over energy, so counts and shares are approximate.", "A shell's centre is the mean energy of the middle 80% of its filled states, over all its element's atoms, and its marks are the means around their 10% and 90% points. Its count includes its share of the bonds, so a formally empty shell has one too.", "Energies are from the valence-band top, and states are counted down to −12 eV, or −17 for At 6p. A shell may have gaps between its marks, so its centre is a mean and needn't be a level. Weight in a distant band can pull a mark far out, and the centre too.", "The shares of the highest filled and the lowest empty state are means over any states that are degenerate with them. Those within 0.3 eV can differ, since a flatter band nearby can outweigh that state.", "The rest of the states lies in shells that aren't named, such as most elements' outer s, or in no orbital, as between the atoms. Most metals' empty p shells aren't projected on, so their neighbours' counts and shares take in part of that weight.", "These states are calculated without spin–orbit coupling, which would split At 6p.", "The remaining notes are on the crystal's structure and ground state.", "Nearly all the compounds of At from which the hull is built are copies of like elements' compounds, so a missing competing phase is likelier than usual.", "Spin–orbit coupling, left out unless a result names it, is strong in At. In our r²SCAN tests it raised four astatides' formation energies by 0.2 eV per At atom, lowered KAtF₄'s by as much, and narrowed the astatides' gaps by up to 0.9 eV.", "Without a U, the gap in r²SCAN+rVV10 of a compound with moments on an open d shell can be several times too narrow.", "r²SCAN+rVV10 can choose the wrong magnetic order, or give one to a crystal that really has none."], "caution": "The crystal's structure or ground state is in some doubt; see the notes after the results.", "values": {"filled_shells": {"Fe 3d": {"electrons_per_atom": 6.5, "centre_eV": -3.18, "lower_mark_eV": -4.6, "upper_mark_eV": -0.6}, "At 6p": {"electrons_per_atom": 5.3, "centre_eV": -2.54, "lower_mark_eV": -4.5, "upper_mark_eV": -1.0}}, "shares_within_0.3_eV_of_the_valence_band_top_percent": {"Fe 3d": 88, "At 6p": 3, "the rest": 9}, "shares_within_0.3_eV_of_the_conduction_band_bottom_percent": {"Fe 3d": 79, "At 6p": 18, "the rest": 3}, "shares_of_the_highest_filled_state_percent": {"Fe 3d": 81, "At 6p": 6, "the rest": 12}, "shares_of_the_lowest_empty_state_percent": {"Fe 3d": 74, "At 6p": 23, "the rest": 2}}, "structure": {"cell": {"a": 6.31, "b": 12.537, "c": 5.779}, "sites": [["Fe", "4a", 0, 0, 0.25], ["At", "8j", 0.256, 0.1288, 0]], "relaxed_in": "r²SCAN+rVV10", "starting_structure": "a guess, made by putting other elements into another crystal's structure, with its cell estimated from like compounds, by learned potentials and a fit to DFT's volumes"}, "ground_state": {"method": "r²SCAN+rVV10", "program": "our DFT code", "energy_above_hull_meV_per_atom": 0, "magnetic_order": "antiferromagnetic"}, "notes_on_the_results": {"notes": ["The remaining notes are on the crystal's structure and ground state.", "The crystal's relaxation moved far from the starting structure.", "The ground state's band edges weren't searched for again with spin–orbit coupling, so its gap with that may be too wide."]}, "run_times": {"this_property": ["Our DFT code, r²SCAN+rVV10 single point with density of states (12 atoms, 5×5×5 k-mesh, 11×11×11 k-mesh for the density of states, spin-polarised): 4.6 min on 16 vCPUs (Intel Xeon)."]}}